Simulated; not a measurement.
{"formula": "Sc2FeAl4Ge2", "space_group": "I4/mmm", "property": "magnetic ground state among collinear orders", "method": {"name": "r²SCAN", "program": "dft", "known_error": "On metals of V to Ni other than oxides and halides in our tests, it told rightly whether a magnet has a net moment or is an antiferromagnet in 82 of 96, made strong magnets' net moments 14% too large on average, and gave moments to 13 of 22 that have no magnetic order. Its competing phases and elements may have used any of our builds. Put on one zero, their energies agreed within 0.13 meV per atom in nine of ten, but about one magnetic run in fifty ended in another state."}, "notes": ["The moments are spins alone, and a site's is that within a sphere whose radius is about 0.4 of its atom's shortest bond.", "Plain r²SCAN's moments in the antiferromagnetic metals that we tested were about right where the measured ones are large, but 1 to 2 μB too high where those are about 2 μB or less. Plain r²SCAN also gives moments, small or large, to many metals that have no magnetic order."], "structure": {"cell": {"a": 4.025, "c": 18.889}, "sites": [["Sc", "4e", 0, 0, 0.1835], ["Fe", "2a", 0, 0, 0], ["Al", "8g", 0, 0.5, 0.0687], ["Ge", "4e", 0, 0, 0.3299]], "relaxed_in": "r²SCAN", "starting_structure": "a guess, made by putting other elements into another crystal's structure, and relaxing or resizing it with learned potentials"}, "values": {"magnetic_order": "antiferromagnetic", "kind_of_order_is_decided_in_this_method": true, "net_moment_μB_per_formula_unit": 0.0, "site_moments_μB": {"Fe": [1.02, -1.02]}}, "ground_state": {"method": "r²SCAN", "program": "dft", "energy_above_hull_meV_per_atom": 0}, "notes_on_the_results": {"notes": ["Spins are opposed in all of the Fe–Fe pairs at 4.02 Å and in none at 5.69 Å. The spins form alternating (110) layers, 2.8 Å apart.", "This is the lowest state found from seven collinear starts. With the two compared states relaxed and with the full k-points, this state lies 34 meV per Fe below the state without moments."]}}